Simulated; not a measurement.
{"series": "Adsorption of F on H-ended Si", "what_changes": "the face", "about": "These values are gathered from the members' own records, and the series may have further members that aren't given here. A pair of members is compared in the methods that have both. The methods disagree on it if two put it in opposite orders, each by more than any stated margin, and it's otherwise too close to tell if one is within that margin. Signs are counted likewise. A percentage is null where the mean size is within the margin. Agreement between methods doesn't show that they're right.", "quantities": [{"quantity": "adsorption energy, in eV", "methods_and_checks": ["Plane-wave PAW DFT, with one adsorbate in a periodic slab's cell. A learned potential proposed the poses, r²SCAN+rVV10 relaxed the best, and the other functionals took its lowest structure, which they relaxed again on metals and left as it was elsewhere, so another form may be lower in them. Each value is for the lowest structure found in which the adsorbate stays whole, counted from the clean slab and the free adsorbate, and is negative for binding. A member that reacted in every start, or in effect in its lowest structure, is missing. Reactions weren't searched for and no barrier was calculated, so a member with no remark on a lower product may be only metastable too. Members can also differ in their cell, as each one's coverage shows, and unlike surfaces in their slab's thickness and in how fully they're ended."], "members": [{"member": "Si(100)-(2×1), with one H on each dimer atom", "note": "0.8 per nm²; F bonded to the surface's Si at 1.62 Å, with 1 Si–Si bond of the slab opened; its class is unchecked against measurements", "r²SCAN+rVV10": -3.76, "rev-vdW-DF2": -3.86, "RPBE-D3": -3.59, "HSE06-D3": -3.57, "ωB97M-V": -3.64}, {"member": "Si(110), with one H on each top Si atom", "note": "0.8 per nm²; F bonded to the surface's Si at 1.61 Å, with 1 Si–Si bond of the slab opened; its class is unchecked against measurements", "r²SCAN+rVV10": -3.4, "rev-vdW-DF2": -3.57, "RPBE-D3": -3.33, "HSE06-D3": -3.22, "ωB97M-V": -3.26}, {"member": "Si(111), with one H on each top Si atom", "note": "0.9 per nm²; F bonded to the surface's Si at 1.63 Å, with 1 Si–Si bond of the slab opened; its class is unchecked against measurements", "r²SCAN+rVV10": -3.34, "rev-vdW-DF2": -3.51, "RPBE-D3": -3.2, "HSE06-D3": -3.13, "ωB97M-V": -3.17}], "agreement": {"margin": 0.05, "all methods": {"on_each_member's_sign": {"agree": 3, "disagree": 0}, "on_each_pair's_order": {"agree": 3, "disagree": 0}}, "rev-vdW-DF2 against r²SCAN+rVV10": {"on_each_member's_sign": {"agree": 3, "disagree": 0}, "on_each_pair's_order": {"agree": 3, "disagree": 0}, "mean_difference": -0.147, "mean_absolute_difference_as_percent_of_the_mean_size": 4.2, "mean_absolute_difference_in_changes_between_members_as_percent_of_their_mean_size": 16.7}, "RPBE-D3 against r²SCAN+rVV10": {"on_each_member's_sign": {"agree": 3, "disagree": 0}, "on_each_pair's_order": {"agree": 3, "disagree": 0}, "mean_difference": 0.127, "mean_absolute_difference_as_percent_of_the_mean_size": 3.6, "mean_absolute_difference_in_changes_between_members_as_percent_of_their_mean_size": 23.8}, "HSE06-D3 against r²SCAN+rVV10": {"on_each_member's_sign": {"agree": 3, "disagree": 0}, "on_each_pair's_order": {"agree": 3, "disagree": 0}, "mean_difference": 0.193, "mean_absolute_difference_as_percent_of_the_mean_size": 5.5, "mean_absolute_difference_in_changes_between_members_as_percent_of_their_mean_size": 7.1}, "ωB97M-V against r²SCAN+rVV10": {"on_each_member's_sign": {"agree": 3, "disagree": 0}, "on_each_pair's_order": {"agree": 3, "disagree": 0}, "mean_difference": 0.143, "mean_absolute_difference_as_percent_of_the_mean_size": 4.1, "mean_absolute_difference_in_changes_between_members_as_percent_of_their_mean_size": 11.9}}}]}